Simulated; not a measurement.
{"series": "Pairs of a vacancy of N with a defect on a site of Si in β-Si3N4, at the charge +1", "what_changes": "the partner", "about": "These values are gathered from the members' own records, and the series may have further members that aren't given here. A pair of members is compared in the methods that have both. The methods disagree on it if two put it in opposite orders, each by more than any stated margin, and it's otherwise too close to tell if one is within that margin. Signs are counted likewise. A percentage is null where the mean size is within the margin. Agreement between methods doesn't show that they're right.", "quantities": [{"quantity": "the relaxation volume with the Fermi level tied to the conduction band's edge, in Å³", "methods_and_checks": ["Plane-wave PAW DFT, from supercells' stresses, with each method on its own lattice. Against measurements, and as a share of their mean size, HSE06 missed the volumes of 12 dopants in Si, Ge, GaAs and diamond by 20% on average, the pressure shifts of 16 levels in Si, Ge, GaAs and InP by 19%, and the traceless dipoles of 6 defects in Si and diamond by 26%, with every clear sign right. Most of those levels' shifts are largely the band's own. No other host was checked, and so no oxide or nitride."], "members": [{"member": "C on a site of Si", "HSE06": -8.1, "DD-r²SCAN": -7.9, "r²SCAN": -7.7}, {"member": "Ge on a site of Si", "HSE06": 4.0, "DD-r²SCAN": 4.0, "r²SCAN": 4.3}, {"member": "Hf on a site of Si", "HSE06": 7.3, "DD-r²SCAN": 7.4, "r²SCAN": 7.6}, {"member": "Mg on a site of Si", "HSE06": 13.0, "DD-r²SCAN": 12.8, "r²SCAN": 13.0}, {"member": "Ti on a site of Si", "HSE06": 2.7, "DD-r²SCAN": 3.0, "r²SCAN": 3.3}], "agreement": {"margin": 0.7, "all methods": {"on_each_member's_sign": {"agree": 5, "disagree": 0}, "on_each_pair's_order": {"agree": 10, "disagree": 0}}, "DD-r²SCAN against HSE06": {"on_each_member's_sign": {"agree": 5, "disagree": 0}, "on_each_pair's_order": {"agree": 10, "disagree": 0}, "mean_difference": 0.08, "mean_absolute_difference_as_percent_of_the_mean_size": 2.3, "mean_absolute_difference_in_changes_between_members_as_percent_of_their_mean_size": 2.6}, "r²SCAN against HSE06": {"on_each_member's_sign": {"agree": 5, "disagree": 0}, "on_each_pair's_order": {"agree": 10, "disagree": 0}, "mean_difference": 0.32, "mean_absolute_difference_as_percent_of_the_mean_size": 4.6, "mean_absolute_difference_in_changes_between_members_as_percent_of_their_mean_size": 2.8}}}]}